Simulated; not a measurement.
{"formula": "LuCrO4Cl", "space_group": "C2/m", "property": "effective masses", "method": {"name": "r²SCAN without spin–orbit coupling or phonons, as the bare bands' conductivity masses, averaged over each edge's carriers at 300 K", "program": "The DFT code and BoltzTraP2 26.3.1", "known_error": "In our tests against HSE06 with spin–orbit coupling, r²SCAN's mean masses were 8% off for the electrons of 12 semiconductors and 13% off for the holes of nine, which were mostly too light."}, "notes": ["A carrier's mass is the harmonic mean over directions.", "The distance to the next band is the least at one k-point, among the states within 0.1 eV of the edge.", "r²SCAN puts lutetium's filled 4f level too high, so it may form the valence top here or mix into it, where a real crystal's doesn't.", "Values are capped at 50 mₑ. A heavier mass is only rough, and the interpolation's noise can make it far too light.", "Coordinates of k are in the reciprocal axes of the conventional cell.", "The remaining notes are on the crystal's structure and ground state.", "The gap in r²SCAN is typically 20 to 30% too narrow, by our tests."], "caution": "Some of these results are doubtful; see the notes after them.", "structure": {"cell": {"a": 9.771, "b": 6.995, "c": 6.527, "beta": 105.61}, "sites": [["Lu", "4i", 0.2238, 0, 0.1131], ["Cr", "4i", 0.3613, 0, 0.7306], ["Cl", "4i", 0.0145, 0, 0.7614], ["O", "4i", 0.2871, 0, 0.4784], ["O", "4i", 0.4678, 0, 0.2265], ["O", "8j", 0.1913, 0.3147, 0.1482]], "relaxed_in": "r²SCAN", "starting_structure": "a guess, made by putting other elements into a known structure and scaling its cell"}, "values": {"electron_mass_mₑ": 2.8, "electron_masses_by_direction_mₑ": {"at 12° from [10−1]": 2.0, "at 11° from [101]": 3.2, "along b": 4.0}, "electron_density_of_states_mass_mₑ": 3.0, "effective_density_of_conduction_states_at_300_K_per_cm3": 1.3e+20, "conduction_bottom_at": "zone-boundary point k = (0, 0, 0.5)", "distance_to_the_next_conduction_band_eV": 0.08, "hole_mass_mₑ": 1.4, "hole_masses_by_direction_mₑ": {"along c": 0.48, "along b": "over 50", "normal to the bc plane": "over 50"}, "hole_density_of_states_mass_mₑ": 9.3, "effective_density_of_valence_states_at_300_K_per_cm3": 7.1e+20, "valence_top_at": "near k = (0, 0.52, 0)", "distance_to_the_next_valence_band_eV": 0.34}, "ground_state": {"method": "r²SCAN", "program": "dft", "energy_above_hull_meV_per_atom": 0, "magnetic_order": "none"}, "notes_on_the_results": {"notes": ["Holes, whose edge lies at a point near k = (0, 0.52, 0): 0.48 mₑ along c, 130 along b and 320 normal to the bc plane, with a harmonic mean of 1.44. Their density-of-states mass, with all bands and valleys, is 9.30 mₑ. At the edge's own wavevector, the next band lies 0.60 eV lower. Among the states within 0.1 eV of the edge, that vertical distance falls to about 0.34 eV.", "HSE06 puts the valence top at zone-boundary point k = (0.5, 0.5, 0), so the holes' masses may differ from these."]}, "run_times": {"this_property": ["r²SCAN single point with band energies, 5 runs (14 atoms, 48 k-points): from 7 s (bands at 72 k-points) to 24 s (bands at 320 k-points) on 16 vCPUs, summing to 74 s.", "r²SCAN single point with band energies (14 atoms, 48 k-points, bands at 1 k-point): 12 s on 4 vCPUs (Intel Xeon).", "BoltzTraP2, band interpolation and Boltzmann transport (14 atoms, 6 bands, 587 irreducible k-points): 8 s on 4 vCPUs (Intel Xeon).", "Together these used 21 vCPU-minutes."]}}